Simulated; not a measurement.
{"formula": "Zr6C4As", "space_group": "Cmcm", "property": "orbital make-up of the electronic states", "method": {"name": "r²SCAN, with Löwdin's projections of the states", "program": "our DFT code", "known_error": "In our tests on 61 crystals, our DFT code and VASP agreed within 0.05 eV on a centre and 1 point on a share nine times in ten, but another choice of orbitals often changes a share by 10 to 60% of itself, and typically moves a centre by 0.1 eV, or by 0.3 for an early metal's d and 0.7 for a metal's p."}, "notes": ["Our DFT code projects the states on free atoms' orbitals, made orthogonal by Löwdin's method, and our own script averages over energy, so counts and shares are approximate.", "A shell's centre is the mean energy of the middle 80% of its filled states, over all its element's atoms, and its marks are the means around their 10% and 90% points. Its count includes its share of the bonds, so a formally empty shell has one too.", "Energies are from the Fermi level, and states are counted down to −17 eV. A shell may have gaps between its marks, so its centre is a mean and needn't be a level. Weight in a distant band can pull a mark far out, and the centre too.", "Densities of states are of both spins, and are converged to about 5%, except beside narrow peaks and in dips. Those at the Fermi level are averaged over about 0.1 eV, so beside a steep edge they take in its tail.", "The rest of the states lies in shells that aren't named, such as most elements' outer s, or in no orbital, as between the atoms. Most metals' empty p shells aren't projected on, so their neighbours' counts and shares take in part of that weight."], "values": {"filled_shells": {"Zr 4d": {"electrons_per_atom": 2.9, "centre_eV": null, "lower_mark_eV": null, "upper_mark_eV": -0.6}, "C 2p": {"electrons_per_atom": 3.3, "centre_eV": -3.05, "lower_mark_eV": -4.5, "upper_mark_eV": -2.0}, "As 4s": {"electrons_per_atom": 1.5, "centre_eV": -11.85, "lower_mark_eV": -12.4, "upper_mark_eV": -9.9}, "As 4p": {"electrons_per_atom": 3.8, "centre_eV": -3.9, "lower_mark_eV": -5.3, "upper_mark_eV": -2.1}}, "states_at_the_fermi_level_per_eV_per_atom": 0.18, "mean_states_per_eV_per_atom_in_ranges_from_the_fermi_level": {"−1.5 to 0 eV": 0.3, "−0.3 to 0 eV": 0.24, "0 to 0.3 eV": 0.18, "0 to 1.5 eV": 0.36}, "shares_at_the_fermi_level_percent": {"Zr 4d": 84, "C 2p": 10, "As 4p": 1, "the rest": 5}, "states_at_the_fermi_level_per_eV_per_atom_of_its_element": {"Zr 4d": 0.27, "C 2p": 0.046, "As 4s": 0.001, "As 4p": 0.029}}, "structure": {"cell": {"a": 3.425, "b": 11.143, "c": 17.459}, "sites": [["Zr", "4a", 0, 0, 0], ["Zr", "4c", 0, 0.1532, 0.25], ["Zr", "8f", 0, 0.2747, 0.5777], ["Zr", "8f", 0, 0.462, 0.1511], ["C", "8f", 0, 0.0898, 0.1238], ["C", "8f", 0, 0.3609, 0.0401], ["As", "4c", 0, 0.8377, 0.25]], "relaxed_in": "r²SCAN", "starting_structure": "a guess, made by putting other elements into another crystal's structure, and relaxing or resizing it with learned potentials"}, "ground_state": {"method": "r²SCAN", "program": "our DFT code", "energy_above_hull_meV_per_atom": 0, "magnetic_order": "none"}, "notes_on_the_results": {"notes": ["Part of Zr 4d lies far down, among the s bands, which pull its lower mark down to −8.3 eV, and can pull its centre too, which comes out at −3.00 eV, so neither is given as a value.", "Within 1.5 eV of the Fermi level the density of states, per eV and atom and averaged over about 0.1 eV, is highest (0.45) at the upper end of that range. Within 1.5 eV of the Fermi level it is lowest (0.16) at +0.10 eV."]}, "run_times": {"this_property": ["Our DFT code, r²SCAN single point with density of states (22 atoms, 363 k-points, 1,600-point k-mesh for the density of states): 91 s on 16 vCPUs (AMD EPYC)."]}}